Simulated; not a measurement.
{"series": "Adsorption of the compounds SiX4 on bare amorphous InGaZnO₄", "what_changes": "the ligands", "about": "These values are gathered from the members' own records, and the series may have further members that aren't given here. A pair of members is compared in the methods that have both. The methods disagree on it if two put it in opposite orders, each by more than any stated margin, and it's otherwise too close to tell if one is within that margin. Signs are counted likewise. A percentage is null where the mean size is within the margin. Agreement between methods doesn't show that they're right.", "quantities": [{"quantity": "adsorption energy, in eV", "methods_and_checks": ["Plane-wave PAW DFT, with one adsorbate in a periodic slab's cell. A learned potential proposed the poses, r²SCAN+rVV10 relaxed the best, and the other functionals took its lowest structure, which they relaxed again on metals and left as it was elsewhere, so another form may be lower in them. Each value is for the lowest structure found in which the adsorbate stays whole, counted from the clean slab and the free adsorbate, and is negative for binding. A member that reacted in every start, or in effect in its lowest structure, is missing. Reactions weren't searched for and no barrier was calculated, so a member with no remark on a lower product may be only metastable too. Members can also differ in their cell, as each one's coverage shows, and unlike surfaces in their slab's thickness and in how fully they're ended."], "members": [{"member": "SiH4", "note": "0.9 per nm²; H partly bonded to the surface's Zn at 1.86 Å; the search also met a lower product of a reaction, at -2.08 eV in r²SCAN+rVV10; its class is unchecked against measurements", "r²SCAN+rVV10": -0.62, "rev-vdW-DF2": -0.49, "RPBE-D3": -0.5, "HSE06-D3": -0.64, "ωB97M-V": -0.59}, {"member": "SiF4", "note": "0.9 per nm²; Si bonded to the surface's O at 1.76 Å; its class is unchecked against measurements", "r²SCAN+rVV10": -2.02, "rev-vdW-DF2": -1.41, "RPBE-D3": -0.91, "HSE06-D3": -1.8, "ωB97M-V": -2.04}, {"member": "SiCl4", "note": "0.9 per nm²; Si bonded to the surface's O at 1.74 Å, reaching below the outermost atoms; the search also met a lower product of a reaction, at -3.12 eV in r²SCAN+rVV10; its class is unchecked against measurements", "r²SCAN+rVV10": -1.37, "rev-vdW-DF2": -1.0, "RPBE-D3": -0.84, "HSE06-D3": -1.5, "ωB97M-V": -1.42}, {"member": "SiMe4", "note": "0.9 per nm²; C partly bonded to the surface's Zn at 2.47 Å; its class is unchecked against measurements", "r²SCAN+rVV10": -0.85, "rev-vdW-DF2": -0.62, "RPBE-D3": -0.8, "HSE06-D3": -0.88, "ωB97M-V": -0.82}, {"member": "Si(OEt)4", "note": "0.9 per nm²; Si bonded to the surface's O at 1.68 Å; the search also met a lower product of a reaction, at -3.16 eV in r²SCAN+rVV10; its class is unchecked against measurements", "r²SCAN+rVV10": -2.51, "rev-vdW-DF2": -1.94, "RPBE-D3": -1.83, "HSE06-D3": -2.45, "ωB97M-V": -2.56}], "agreement": {"margin": 0.05, "all methods": {"on_each_member's_sign": {"agree": 5, "disagree": 0}, "on_each_pair's_order": {"agree": 9, "disagree": 0, "too_close_to_tell": 1}}, "rev-vdW-DF2 against r²SCAN+rVV10": {"on_each_member's_sign": {"agree": 5, "disagree": 0}, "on_each_pair's_order": {"agree": 10, "disagree": 0}, "mean_difference": 0.382, "mean_absolute_difference_as_percent_of_the_mean_size": 25.9, "mean_absolute_difference_in_changes_between_members_as_percent_of_their_mean_size": 26.3}, "RPBE-D3 against r²SCAN+rVV10": {"on_each_member's_sign": {"agree": 5, "disagree": 0}, "on_each_pair's_order": {"agree": 9, "disagree": 0, "too_close_to_tell": 1}, "mean_difference": 0.498, "mean_absolute_difference_as_percent_of_the_mean_size": 33.8, "mean_absolute_difference_in_changes_between_members_as_percent_of_their_mean_size": 54.1}, "HSE06-D3 against r²SCAN+rVV10": {"on_each_member's_sign": {"agree": 5, "disagree": 0}, "on_each_pair's_order": {"agree": 10, "disagree": 0}, "mean_difference": 0.02, "mean_absolute_difference_as_percent_of_the_mean_size": 6.2, "mean_absolute_difference_in_changes_between_members_as_percent_of_their_mean_size": 16.0}, "ωB97M-V against r²SCAN+rVV10": {"on_each_member's_sign": {"agree": 5, "disagree": 0}, "on_each_pair's_order": {"agree": 10, "disagree": 0}, "mean_difference": -0.012, "mean_absolute_difference_as_percent_of_the_mean_size": 2.4, "mean_absolute_difference_in_changes_between_members_as_percent_of_their_mean_size": 4.8}}}]}